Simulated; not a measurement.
{"material": "Fm-3m Ag(100) on Fm-3m BaSe(100)", "family": "metals on semiconductors and insulators", "design": {"substrate": "BaSe", "film": "Ag", "fit": 1}, "method": "One abrupt interface between two stoichiometric slabs in vacuum, at 0 K, with the film strained to the substrate. Indices are on the axes of each space group's standard setting. Each crystal was relaxed beforehand in r²SCAN+rVV10 in VASP. The learned potential PET-MAD ranked its faces and endings, and with D3 chose the arrangement, and but for magnetic metals and some other magnets set the film's thinning and inner displacements and each slab's far face, which DFT holds as they are. r²SCAN+rVV10 in our DFT code (PAW, 480 eV, dipole correction) relaxed up to 6 Å on each side of the interface, and the same atoms of each slab alone, for up to three pairs of endings. The values are those of the pair with the highest work of separation less the cost of its two cuts, which is the potential's less what the bare slabs gain in DFT. Band edges are those of the unstrained bulk crystals in HSE06, plus any spin–orbit shift from r²SCAN in VASP, lined up by the atoms' potentials in each slab's middle, and followed to the interface along any field there.", "check_against_measurements": {"summary": "The barriers were compared with published measurements on 249 pairs, whatever face was measured and with a pair's two barriers related by its measured gap, and were 0.45 eV off for electrons and 0.53 for holes (root mean square), with the largest misses on wide gaps. Their differences between two substrates under one metal beat predicting none, though for electrons only narrowly without the gaps of over 5 eV, but those between two metals on one substrate didn't: they were 0.44 eV off against 0.38, though 70% of those measured at 0.2 eV or more had the right sign. The works were compared with those of 62 pairs, mostly from liquid drops on ceramics or glass and then raised by 28% (the median by which the solid metals' calculated surface energies exceed their liquids' measured surface tensions), and were 0.76 J/m² too high on average, most of all on nitrides, SiC and diamond, and their differences were worse than predicting none (1.04 against 0.54 J/m²). The dipole is unchecked. Where two metals' barriers were calculated to differ by 0.65 eV or more, the measured difference was typically a third of that, so a ranking of metals is the calculation's, and may not hold in real contacts. The 25 electron barriers that were calculated at 0.6 eV or less, with 1.5 eV or more for holes, were 0.5 eV too low on average. About a fifth of the library was added after this comparison: most of its magnets, ordered alloys and semimetals, every crystal of over 24 atoms, and those with Pr, Nd or a noble gas. Eleven electron barriers with those metals, seven of them Cr's, were then 0.77 eV off, or 0.43 without Cr on BN, which was 2.2 eV too low. Three more were stopped unfinished.", "properties": {"electron barrier": {"bar": "missed, with an error in a change of substrate of 0.63 eV, against a bar of 0.40 and 1.31 for predicting no change", "least_change_taken_as_resolved": "0.65 eV"}, "hole barrier": {"bar": "missed, with an error in a change of substrate of 0.80 eV, against a bar of 0.40 and 1.71 for predicting no change", "least_change_taken_as_resolved": "0.8 eV"}}, "failed": {"a barrier's change between two metals on one substrate": "an error of 0.44 eV, against a bar of 0.40 and 0.38 for predicting no change", "work of separation": "an error in a change of 1.04 J/m², against a bar of 0.45 and 0.54 for predicting no change"}}, "known_limit": "Against measurements of liquid metals on crystals with a gap, this method's works of separation did worse than predicting no change. They are those of ideal, clean faces, and can be many times the measured ones, above all on diamond, SiC and nitrides. Our DFT code often warns that a k-mesh, which is shifted off Γ, lacks the crystal's symmetry. For 107 bulk crystals with that warning, the HSE06 gaps were within 0.1 eV of VASP's. Its effect on the slabs is untested.", "warnings": ["Nothing tests how far the two crystals would react in time, or whether this interface could be grown. Other faces, endings or oxygen contents can give very different values."], "substrate": {"formula": "BaSe", "space_group": "Fm-3m", "lattice_lengths_A": [6.609, 6.609, 6.609], "face": "(100)", "cells_in_the_ending": 1, "outer_planes_before_relaxing": "BaSe, BaSe at 3.3 Å", "on_the_relaxed_bare_face": "each element's outermost atom lies at a depth of 0.0 Å for Se and 0.0 Å for Ba", "hse06_gap_eV": 2.67, "r2scan_rvv10_gap_without_spin_orbit_coupling_eV": 2.31, "spin_orbit_coupling_included": true, "bare_ionisation_energy_eV": 4.77, "bare_electron_affinity_eV": 2.1}, "film": {"formula": "Ag", "space_group": "Fm-3m", "lattice_lengths_A": [4.083, 4.083, 4.083], "face": "(100)", "cells_in_the_ending": 1, "outer_planes_before_relaxing": "Ag, Ag at 2.0 Å", "note": "The lattice lengths are the unstrained crystal's, and the bare levels the strained film's.", "bare_work_function_eV": 4.28}, "fit": "5 cells of Ag(100) on 2 of BaSe(100), with [031] along [001], in 43.7 Å² and 54 atoms; the film is strained by +2.4% and +2.4% in the plane and −3.3% along its normal", "values": {"electron_barrier_eV": 0.61, "hole_barrier_eV": 2.06, "work_of_separation_J_per_m2": 0.74, "shortest_distance_across_A": 3.03, "interface_dipole_eV": 1.57}, "standard_errors": {}, "definitions": {"electron_barrier_eV": "The substrate's conduction edge less the Fermi level.", "hole_barrier_eV": "The Fermi level less the substrate's valence edge.", "work_of_separation_J_per_m2": "The energy to part the interface into two relaxed slabs, with the film still strained.", "shortest_distance_across_A": "The shortest distance between an atom of the substrate and one of the film.", "interface_dipole_eV": "How far joining raises the film's levels against the substrate's, from where a common vacuum level puts them."}, "search": ["the learned potential PET-MAD, with D3's dispersion, relaxed 32 placings, and has a work of separation of 0.80 J/m² for this one", "BaSe ends, before relaxing and in one cell of its face, in BaSe, BaSe at 3.3 Å"], "other_endings": [], "bonding": "shortest distance across 3.03 Å (Ag–Se, the film's atom first); contacts within 1.17 times their covalent radii and 0.7 Å of both atoms' shortest: Ag–Se 6.9 per nm² at 3.03–3.08 Å, Ag–Ba 11.4 per nm² at 3.09–3.53 Å", "structure": {"cell_A": [[4.673, 4.673, 0.0], [-4.673, 4.673, 0.0], [0.0, 0.0, 43.2]], "symbols": "Ba Se Ba Se Ba Se Ba Se Ba Se Ba Se Ba Se Ba Se Ba Se Ba Se Ba Se Ba Se Ag Ag Ag Ag Ag Ag Ag Ag Ag Ag Ag Ag Ag Ag Ag Ag Ag Ag Ag Ag Ag Ag Ag Ag Ag Ag Ag Ag Ag Ag", "substrate_atoms": 24, "positions_from_the_learned_potential_A": [[2.34, 2.34, 7.1], [0.0, 0.01, 7.08], [0.0, 0.01, 10.33], [2.34, 2.34, 10.33], [2.34, 2.34, 13.65], [0.0, 0.0, 13.65], [0.0, 0.0, 16.95], [-2.34, 7.01, 16.95], [-2.34, 7.0, 20.25], [0.0, 9.34, 20.26], [-0.0, 9.33, 23.49], [-2.34, 7.0, 23.59], [-2.33, 2.34, 7.1], [0.0, 4.68, 7.08], [0.0, 4.68, 10.33], [-2.34, 2.34, 10.33], [2.34, 7.01, 13.65], [-0.0, 4.67, 13.65], [-0.0, 4.67, 16.95], [-2.34, 2.34, 16.95], [2.34, 7.0, 20.25], [-0.0, 4.67, 20.26], [-0.0, 4.66, 23.48], [2.33, 6.99, 23.59], [0.94, 7.51, 36.12], [0.01, 0.04, 34.19], [0.94, 7.51, 32.21], [0.01, 0.04, 30.21], [0.94, 7.44, 28.28], [0.01, 0.04, 26.58], [-0.93, 1.91, 36.12], [-1.86, 3.77, 34.19], [-0.93, 1.91, 32.21], [-1.86, 3.79, 30.25], [-0.94, 1.98, 28.29], [-1.93, 3.77, 26.26], [0.0, 4.71, 36.12], [-0.93, 6.58, 34.19], [0.01, 4.71, 32.21], [-0.92, 6.58, 30.25], [0.01, 4.71, 28.15], [-0.94, 6.65, 26.24], [2.81, 3.78, 36.12], [1.87, 5.64, 34.19], [2.81, 3.78, 32.21], [1.87, 5.64, 30.25], [2.74, 3.78, 28.28], [1.94, 5.67, 26.23], [-2.8, 5.65, 36.12], [0.94, 2.84, 34.19], [-2.8, 5.64, 32.21], [0.93, 2.84, 30.25], [-2.72, 5.66, 28.29], [0.95, 2.78, 26.25]], "relaxed_positions_A": [[2.34, 2.34, 7.1], [0.0, 0.01, 7.08], [0.0, 0.01, 10.33], [2.34, 2.34, 10.33], [2.34, 2.34, 13.65], [0.0, 0.0, 13.65], [0.0, 0.0, 16.95], [-2.34, 7.01, 16.95], [-2.34, 7.01, 20.26], [0.0, 9.35, 20.24], [0.0, 9.34, 23.52], [-2.33, 7.01, 23.57], [-2.33, 2.34, 7.1], [0.0, 4.68, 7.08], [0.0, 4.68, 10.33], [-2.34, 2.34, 10.33], [2.34, 7.01, 13.65], [0.0, 4.67, 13.65], [0.0, 4.67, 16.95], [-2.34, 2.34, 16.95], [2.34, 7.01, 20.26], [-0.0, 4.67, 20.23], [-0.0, 4.67, 23.49], [2.33, 7.0, 23.56], [0.94, 7.52, 36.13], [0.0, 0.04, 34.2], [0.94, 7.52, 32.21], [0.01, 0.04, 30.23], [0.94, 7.44, 28.3], [0.01, 0.04, 26.61], [-0.93, 1.91, 36.13], [-1.87, 3.78, 34.2], [-0.93, 1.91, 32.21], [-1.86, 3.79, 30.25], [-0.94, 1.98, 28.3], [-1.92, 3.77, 26.28], [0.0, 4.72, 36.13], [-0.93, 6.58, 34.2], [0.01, 4.72, 32.21], [-0.92, 6.58, 30.26], [0.01, 4.72, 28.15], [-0.95, 6.64, 26.26], [2.81, 3.78, 36.13], [1.87, 5.65, 34.2], [2.81, 3.78, 32.21], [1.87, 5.64, 30.26], [2.74, 3.78, 28.3], [1.93, 5.67, 26.26], [-2.8, 5.65, 36.13], [0.94, 2.85, 34.2], [-2.8, 5.65, 32.21], [0.93, 2.85, 30.25], [-2.72, 5.66, 28.3], [0.95, 2.79, 26.28]], "largest_force_eV_per_A": 0.052}, "run_times": ["structure search with the learned potential PET-MAD and D3 (54 atoms): 75 s on 16 vCPUs (AMD EPYC).", "r²SCAN+rVV10 potentials and edges of a bulk crystal in our DFT code (2 atoms): 7 s on 16 vCPUs (Intel Xeon).", "HSE06 band edges of a bulk crystal in our DFT code (2 atoms): 6 s on 16 vCPUs (AMD EPYC).", "r²SCAN+rVV10 relaxation of a slab in our DFT code, 3 runs (24 to 54 atoms): 26 to 209 s each on 16 vCPUs (AMD EPYC).", "r²SCAN+rVV10 single point of a slab in our DFT code, 3 runs (24 to 54 atoms): 28 to 129 s each on 16 vCPUs (AMD EPYC)."]}